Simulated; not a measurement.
{"material": "P6₃mc BeO(10-10) on I-42d MgGeAs₂(110)", "family": "junctions of semiconductors and insulators", "design": {"substrate": "MgGeAs2", "film": "BeO", "fit": 1}, "method": "One abrupt interface between two stoichiometric slabs in vacuum, at 0 K, with the film strained to the substrate. Indices are on the axes of each space group's standard setting. Each crystal was relaxed beforehand in r²SCAN+rVV10 in VASP. The learned potential PET-MAD ranked its faces and endings, and with D3 chose the arrangement, and but for magnetic metals and some other magnets set the film's thinning and inner displacements and each slab's far face, which DFT holds as they are. r²SCAN+rVV10 in our DFT code (PAW, 480 eV, dipole correction) relaxed up to 6 Å on each side of the interface, and the same atoms of each slab alone, for up to three pairs of endings. The values are those of the pair with the highest work of separation less the cost of its two cuts, which is the potential's less what the bare slabs gain in DFT. Band edges are those of the unstrained bulk crystals in HSE06, plus any spin–orbit shift from r²SCAN in VASP, lined up by the atoms' potentials in each slab's middle, and followed to the interface along any field there.", "check_against_measurements": {"summary": "The valence offsets were compared with published measurements on 103 pairs, whatever face was measured, and the conduction offsets on 40, many of them derived from measured gaps. They were 0.91 and 0.93 eV off (root mean square). Half of the valence offsets were within 0.38 eV, but 19 missed by over 1 eV, and the worst by 3.9 eV. Sorted afterwards, those with a face that is said to be made neutral by a partly filled plane, or with a warning of a field, did no better than predicting no change, and those with a gap of over 6 eV were about 1.2 eV off. The work and the dipole are unchecked. About a fifth of the library was added after this comparison: most of its magnets, ordered alloys and semimetals, every crystal of over 24 atoms, and those with Pr, Nd or a noble gas.", "properties": {"valence offset": {"bar": "missed, with a mean error in a change of 0.92 eV, against a bar of 0.35 and 1.76 for predicting no change", "least_change_taken_as_resolved": "0.95 eV"}, "conduction offset": {"bar": "missed, with a mean error in a change of 0.70 eV, against a bar of 0.35 and 1.42 for predicting no change", "least_change_taken_as_resolved": "0.95 eV"}}}, "known_limit": "Our DFT code often warns that a k-mesh, which is shifted off Γ, lacks the crystal's symmetry. For 107 bulk crystals with that warning, the HSE06 gaps were within 0.1 eV of VASP's. Its effect on the slabs is untested.", "warnings": ["Nothing tests how far the two crystals would react in time, or whether this interface could be grown. Other faces, endings or oxygen contents can give very different values."], "substrate": {"formula": "MgGeAs2", "space_group": "I-42d", "lattice_lengths_A": [5.944, 5.944, 11.071], "face": "(110)", "cells_in_the_ending": 1, "outer_planes_before_relaxing": "MgGeAs₂, MgGeAs₂ at 2.2 Å", "on_the_relaxed_bare_face": "each element's outermost atom lies at a depth of 0.0 Å for As, 0.8 Å for Mg and 0.9 Å for Ge", "hse06_gap_eV": 1.51, "r2scan_rvv10_gap_without_spin_orbit_coupling_eV": 1.25, "spin_orbit_coupling_included": true, "bare_ionisation_energy_eV": 5.35, "bare_electron_affinity_eV": 3.84}, "film": {"formula": "BeO", "space_group": "P6_3mc", "lattice_lengths_A": [2.689, 2.689, 4.366], "face": "(10-10)", "cells_in_the_ending": 1, "outer_planes_before_relaxing": "BeO, BeO at 0.8 Å, BeO at 2.3 Å", "on_the_relaxed_bare_face": "each element's outermost atom lies at a depth of 0.0 Å for O and 0.2 Å for Be", "note": "The lattice lengths are the unstrained crystal's, and the bare levels the strained film's.", "hse06_gap_eV": 9.59, "r2scan_rvv10_gap_without_spin_orbit_coupling_eV": 8.51, "spin_orbit_coupling_included": false, "bare_ionisation_energy_eV": 8.46, "bare_electron_affinity_eV": -1.13}, "fit": "4 cells of BeO(10-10) on 1 of MgGeAs₂(110), with [2-423] along [1-11], in 46.5 Å² and 156 atoms; the film is strained by +2.9% and −3.7% in the plane and +0.0% along its normal", "values": {"valence_offset_eV": -3.62, "conduction_offset_eV": 4.46, "work_of_separation_J_per_m2": 0.8, "shortest_distance_across_A": 2.05, "interface_dipole_eV": -0.51, "alignment": "straddling (type I), with the lower conduction edge in MgGeAs₂ and the higher valence edge in MgGeAs₂"}, "standard_errors": {}, "definitions": {"valence_offset_eV": "The film's valence edge less the substrate's.", "conduction_offset_eV": "The film's conduction edge less the substrate's.", "work_of_separation_J_per_m2": "The energy to part the interface into two relaxed slabs, with the film still strained.", "shortest_distance_across_A": "The shortest distance between an atom of the substrate and one of the film.", "interface_dipole_eV": "How far joining raises the film's levels against the substrate's, from where a common vacuum level puts them."}, "search": ["the learned potential PET-MAD, with D3's dispersion, relaxed 32 placings, and has a work of separation of 0.91 J/m² for this one", "MgGeAs₂ ends, before relaxing and in one cell of its face, in MgGeAs₂, MgGeAs₂ at 2.2 Å", "BeO ends, before relaxing and in one cell of its face, in BeO, BeO at 0.8 Å, BeO at 2.3 Å"], "other_endings": [], "bonding": "shortest distance across 2.05 Å (O–Mg, the film's atom first); contacts within 1.17 times their covalent radii and 0.7 Å of both atoms' shortest: O–Mg 2.1 per nm² at 2.05 Å, Be–As 4.3 per nm² at 2.30–2.39 Å", "structure": {"cell_A": [[6.95, 0.0, 0.0], [-1.867, 6.695, 0.0], [0.0, 0.0, 51.2]], "symbols": "As Mg Ge As As Mg Ge As As Mg Ge As As Mg Ge As As Mg Ge As As Mg Ge As As Mg Ge As As Mg Ge As As Mg Ge As As Mg Ge As As Mg Ge As Be O Be O Be O Be O Be O Be O Be O Be O Be O Be O Be O Be O Be O Be O Be O Be O Be O Be O Be O Be O Be O Be O Be O Be O Be O Be O Be O Be O Be O Be O Be O Be O Be O Be O Be O Be O Be O Be O Be O Be O Be O Be O Be O Be O Be O Be O Be O Be O Be O Be O Be O Be O Be O Be O Be O Be O", "substrate_atoms": 44, "positions_from_the_learned_potential_A": [[2.47, 0.64, 6.52], [2.82, 3.09, 7.3], [-1.38, 6.54, 7.39], [5.22, 4.19, 6.89], [5.89, 0.88, 8.9], [3.42, 0.01, 8.92], [-0.91, 3.31, 9.01], [1.39, 4.11, 9.18], [4.88, 4.09, 11.03], [5.07, 6.69, 11.15], [2.56, 3.35, 11.16], [2.45, 0.91, 11.22], [1.5, 4.27, 13.15], [-0.93, 3.35, 13.25], [1.61, 6.7, 13.25], [5.79, 0.75, 13.35], [2.31, 0.75, 15.25], [2.54, 3.35, 15.35], [-1.87, 6.7, 15.35], [4.98, 4.27, 15.45], [5.91, 0.92, 17.35], [1.61, 6.7, 17.45], [-0.93, 3.35, 17.45], [1.38, 4.1, 17.56], [4.85, 4.1, 19.45], [-1.87, 6.7, 19.55], [2.54, 3.35, 19.55], [2.44, 0.92, 19.66], [1.5, 4.27, 21.55], [-0.93, 3.35, 21.66], [1.61, 6.7, 21.66], [5.79, 0.75, 21.76], [2.27, 0.79, 23.59], [2.53, 3.39, 23.83], [5.08, 6.69, 23.77], [5.01, 4.25, 23.86], [5.88, 0.9, 25.76], [3.44, 0.03, 25.75], [-0.88, 3.32, 25.86], [1.4, 4.15, 26.09], [4.96, 4.08, 27.86], [0.07, 0.01, 27.99], [2.71, 3.11, 27.89], [2.51, 0.79, 27.92], [-1.42, 5.7, 44.45], [4.64, 4.52, 44.68], [5.44, 3.3, 44.04], [4.46, 2.0, 43.97], [-0.25, 4.95, 42.35], [5.73, 3.68, 42.38], [4.34, 4.13, 41.64], [3.36, 2.84, 41.64], [-1.35, 5.79, 40.07], [4.63, 4.51, 40.06], [5.43, 3.28, 39.3], [4.46, 2.0, 39.31], [-0.25, 4.96, 37.74], [5.73, 3.67, 37.73], [4.33, 4.12, 36.97], [3.36, 2.83, 36.98], [-1.35, 5.79, 35.42], [4.63, 4.51, 35.41], [5.43, 3.28, 34.64], [4.46, 2.0, 34.65], [-0.24, 4.97, 33.09], [5.74, 3.68, 33.07], [-0.43, 2.45, 32.34], [5.57, 1.16, 32.32], [-1.31, 5.79, 30.75], [4.62, 4.53, 30.78], [5.38, 3.24, 30.03], [4.49, 2.01, 30.11], [0.78, 4.03, 44.45], [-0.11, 2.85, 44.68], [0.7, 1.62, 44.04], [6.67, 0.33, 43.97], [1.95, 3.28, 42.35], [0.99, 2.0, 42.38], [-0.41, 2.45, 41.64], [5.56, 1.16, 41.64], [0.85, 4.12, 40.07], [-0.12, 2.83, 40.06], [0.69, 1.61, 39.3], [6.66, 0.32, 39.31], [1.96, 3.28, 37.74], [0.98, 2.0, 37.73], [-0.42, 2.45, 36.97], [5.56, 1.16, 36.98], [0.85, 4.12, 35.42], [-0.12, 2.83, 35.41], [0.69, 1.61, 34.64], [6.66, 0.32, 34.65], [1.96, 3.29, 33.09], [0.97, 2.01, 33.08], [1.79, 0.77, 32.37], [-1.06, 6.2, 32.34], [0.82, 4.17, 30.67], [-0.09, 2.85, 30.69], [0.66, 1.55, 30.26], [6.68, 0.35, 29.97], [5.19, 0.68, 44.45], [2.43, 6.2, 44.68], [3.24, 4.97, 44.04], [2.26, 3.68, 43.97], [4.49, 6.62, 42.35], [3.53, 5.35, 42.38], [2.13, 5.8, 41.64], [1.15, 4.51, 41.64], [5.26, 0.77, 40.07], [2.42, 6.18, 40.06], [3.23, 4.96, 39.3], [2.25, 3.67, 39.31], [4.5, 6.63, 37.74], [3.52, 5.34, 37.73], [2.12, 5.79, 36.97], [1.15, 4.51, 36.98], [5.26, 0.77, 35.42], [2.42, 6.18, 35.41], [3.23, 4.96, 34.64], [2.25, 3.67, 34.65], [4.5, 6.64, 33.1], [3.52, 5.35, 33.08], [4.34, 4.13, 32.36], [3.36, 2.87, 32.34], [5.26, 0.8, 30.72], [2.44, 6.19, 30.72], [3.19, 4.9, 30.28], [2.31, 3.68, 29.85], [2.99, 2.35, 44.45], [2.1, 1.18, 44.68], [1.03, 6.64, 44.04], [0.05, 5.35, 43.97], [4.16, 1.6, 42.35], [3.19, 0.33, 42.38], [1.79, 0.78, 41.64], [-1.05, 6.19, 41.64], [3.06, 2.45, 40.07], [2.08, 1.16, 40.06], [1.02, 6.63, 39.3], [0.05, 5.34, 39.31], [4.16, 1.61, 37.74], [3.19, 0.32, 37.73], [1.79, 0.77, 36.97], [-1.05, 6.18, 36.98], [3.06, 2.45, 35.42], [2.08, 1.16, 35.41], [1.02, 6.63, 34.64], [0.05, 5.34, 34.65], [4.16, 1.62, 33.09], [3.19, 0.32, 33.08], [2.12, 5.8, 32.34], [1.17, 4.51, 32.29], [3.12, 2.42, 30.78], [2.08, 1.2, 30.82], [0.96, 6.64, 30.02], [0.05, 5.38, 30.06]], "relaxed_positions_A": [[2.47, 0.64, 6.52], [2.82, 3.09, 7.3], [-1.38, 6.54, 7.39], [5.22, 4.19, 6.89], [5.89, 0.88, 8.9], [3.42, 0.01, 8.92], [-0.91, 3.31, 9.01], [1.39, 4.11, 9.18], [4.88, 4.09, 11.03], [5.07, 6.69, 11.15], [2.56, 3.35, 11.16], [2.45, 0.91, 11.22], [1.5, 4.27, 13.15], [-0.93, 3.35, 13.25], [1.61, 6.7, 13.25], [5.79, 0.75, 13.35], [2.31, 0.75, 15.25], [2.54, 3.35, 15.35], [-1.87, 6.7, 15.35], [4.98, 4.27, 15.45], [5.91, 0.92, 17.35], [1.61, 6.7, 17.45], [-0.93, 3.35, 17.45], [1.38, 4.1, 17.56], [4.85, 4.1, 19.45], [-1.87, 6.7, 19.55], [2.54, 3.35, 19.55], [2.44, 0.92, 19.66], [1.5, 4.27, 21.55], [-0.93, 3.35, 21.66], [1.61, 6.7, 21.66], [5.79, 0.75, 21.76], [2.28, 0.8, 23.6], [2.53, 3.4, 23.82], [5.08, 6.7, 23.76], [4.99, 4.27, 23.86], [5.89, 0.91, 25.76], [3.45, 0.02, 25.74], [-0.9, 3.33, 25.83], [1.39, 4.14, 26.1], [4.96, 4.05, 27.86], [0.03, -0.01, 27.98], [2.71, 3.09, 27.85], [2.49, 0.77, 27.94], [-1.4, 5.69, 44.5], [4.65, 4.51, 44.73], [5.46, 3.28, 44.09], [4.48, 1.99, 44.02], [-0.24, 4.94, 42.4], [5.75, 3.66, 42.43], [4.35, 4.12, 41.69], [3.37, 2.83, 41.69], [-1.33, 5.78, 40.12], [4.64, 4.5, 40.11], [5.45, 3.27, 39.35], [4.47, 1.98, 39.36], [-0.23, 4.94, 37.79], [5.74, 3.66, 37.78], [4.35, 4.11, 37.02], [3.37, 2.82, 37.03], [-1.33, 5.78, 35.46], [4.64, 4.5, 35.45], [5.45, 3.27, 34.69], [4.47, 1.98, 34.7], [-0.22, 4.95, 33.12], [5.75, 3.66, 33.12], [-0.41, 2.43, 32.37], [5.59, 1.14, 32.37], [-1.3, 5.77, 30.78], [4.63, 4.51, 30.82], [5.39, 3.22, 30.06], [4.49, 1.99, 30.18], [0.8, 4.01, 44.5], [-0.09, 2.84, 44.73], [0.71, 1.61, 44.09], [6.68, 0.32, 44.02], [1.97, 3.26, 42.4], [1.0, 1.99, 42.43], [-0.39, 2.44, 41.69], [5.58, 1.15, 41.69], [0.87, 4.11, 40.12], [-0.1, 2.82, 40.11], [0.7, 1.6, 39.35], [6.68, 0.31, 39.36], [1.97, 3.27, 37.79], [1.0, 1.98, 37.78], [-0.4, 2.43, 37.02], [5.58, 1.15, 37.03], [0.87, 4.11, 35.46], [-0.1, 2.82, 35.45], [0.7, 1.6, 34.69], [6.68, 0.31, 34.7], [1.97, 3.27, 33.13], [0.99, 1.99, 33.13], [1.8, 0.75, 32.41], [-1.05, 6.17, 32.39], [0.84, 4.14, 30.69], [-0.09, 2.82, 30.73], [0.68, 1.53, 30.26], [6.69, 0.33, 29.98], [5.21, 0.67, 44.5], [2.45, 6.18, 44.73], [3.25, 4.96, 44.09], [2.27, 3.66, 44.02], [4.51, 6.61, 42.4], [3.54, 5.34, 42.43], [2.15, 5.79, 41.69], [1.17, 4.5, 41.69], [5.28, 0.76, 40.12], [2.44, 6.17, 40.11], [3.24, 4.94, 39.35], [2.27, 3.66, 39.36], [4.51, 6.62, 37.79], [3.54, 5.33, 37.78], [2.14, 5.78, 37.02], [1.17, 4.5, 37.03], [5.28, 0.76, 35.46], [2.44, 6.17, 35.45], [3.24, 4.94, 34.69], [2.27, 3.66, 34.7], [4.52, 6.62, 33.14], [3.53, 5.33, 33.13], [4.35, 4.1, 32.4], [3.36, 2.84, 32.39], [5.27, 0.78, 30.74], [2.44, 6.16, 30.76], [3.2, 4.88, 30.29], [2.32, 3.67, 29.91], [3.01, 2.34, 44.5], [2.11, 1.16, 44.73], [1.05, 6.63, 44.09], [0.07, 5.34, 44.02], [4.17, 1.59, 42.4], [3.21, 0.32, 42.43], [1.81, 0.77, 41.69], [-1.03, 6.17, 41.69], [3.07, 2.43, 40.12], [2.1, 1.15, 40.11], [1.04, 6.62, 39.35], [0.07, 5.33, 39.36], [4.18, 1.6, 37.79], [3.2, 0.31, 37.78], [1.8, 0.76, 37.02], [-1.04, 6.17, 37.03], [3.07, 2.43, 35.46], [2.1, 1.15, 35.45], [1.04, 6.62, 34.69], [0.07, 5.33, 34.7], [4.19, 1.6, 33.12], [3.21, 0.31, 33.13], [2.13, 5.78, 32.37], [1.18, 4.48, 32.34], [3.12, 2.4, 30.79], [2.08, 1.17, 30.87], [0.98, 6.61, 30.05], [0.06, 5.36, 30.11]], "largest_force_eV_per_A": 0.032}, "run_times": ["structure search with the learned potential PET-MAD and D3 (156 atoms): 426 s on 16 vCPUs (AMD EPYC).", "r²SCAN+rVV10 potentials and edges of a bulk crystal in our DFT code, 2 runs (4 to 8 atoms): 3 to 6 s each on 16 vCPUs (AMD EPYC).", "HSE06 band edges of a bulk crystal in our DFT code, 2 runs (4 to 8 atoms): 4 to 21 s each on 16 vCPUs (AMD EPYC).", "r²SCAN+rVV10 relaxation of a slab in our DFT code, 3 runs (44 to 156 atoms): 67 to 878 s each on 16 vCPUs (AMD EPYC).", "r²SCAN+rVV10 single point of a slab in our DFT code, 3 runs (44 to 156 atoms): 34 to 157 s each on 16 vCPUs (AMD EPYC, Intel Xeon)."]}